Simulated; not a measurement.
{"material": "P4₂/mnm MoO₂(100) on Fm-3m PbS(111)", "family": "metals on semiconductors and insulators", "design": {"substrate": "PbS", "film": "MoO2 P4_2/mnm", "fit": 1}, "method": "One abrupt interface between two stoichiometric slabs in vacuum, at 0 K, with the film strained to the substrate. Indices are on the axes of each space group's standard setting. Each crystal was relaxed beforehand in r²SCAN+rVV10 in VASP. The learned potential PET-MAD ranked its faces and endings, and with D3 chose the arrangement, and but for magnetic metals and some other magnets set the film's thinning and inner displacements and each slab's far face, which DFT holds as they are. r²SCAN+rVV10 in our DFT code (PAW, 480 eV, dipole correction) relaxed up to 6 Å on each side of the interface, and the same atoms of each slab alone, for up to three pairs of endings. The values are those of the pair with the highest work of separation less the cost of its two cuts, which is the potential's less what the bare slabs gain in DFT. Band edges are those of the unstrained bulk crystals in HSE06, plus any spin–orbit shift, lined up by the atoms' potentials in each slab's middle, and followed to the interface along any field there. The spin–orbit shifts of PbS are HSE06's own, on that build. They're how far the whole zone's edges move, against the mean potential, when the coupling is turned on.", "check_against_measurements": {"summary": "The barriers were compared with published measurements on 249 pairs, whatever face was measured and with a pair's two barriers related by its measured gap, and were 0.45 eV off for electrons and 0.53 for holes (root mean square), with the largest misses on wide gaps. Their differences between two substrates under one metal beat predicting none, though for electrons only narrowly without the gaps of over 5 eV, but those between two metals on one substrate didn't: they were 0.44 eV off against 0.38, though 70% of those measured at 0.2 eV or more had the right sign. The works were compared with those of 62 pairs, mostly from liquid drops on ceramics or glass and then raised by 28% (the median by which the solid metals' calculated surface energies exceed their liquids' measured surface tensions), and were 0.76 J/m² too high on average, most of all on nitrides, SiC and diamond, and their differences were worse than predicting none (1.04 against 0.54 J/m²). The dipole is unchecked. Where two metals' barriers were calculated to differ by 0.65 eV or more, the measured difference was typically a third of that, so a ranking of metals is the calculation's, and may not hold in real contacts. The 25 electron barriers that were calculated at 0.6 eV or less, with 1.5 eV or more for holes, were 0.5 eV too low on average. About a fifth of the library was added after this comparison: most of its magnets, ordered alloys and semimetals, every crystal of over 24 atoms, and those with Pr, Nd or a noble gas. Eleven electron barriers with those metals, seven of them Cr's, were then 0.77 eV off, or 0.43 without Cr on BN, which was 2.2 eV too low. Three more were stopped unfinished.", "properties": {"electron barrier": {"bar": "missed, with an error in a change of substrate of 0.63 eV, against a bar of 0.40 and 1.31 for predicting no change", "least_change_taken_as_resolved": "0.65 eV"}, "hole barrier": {"bar": "missed, with an error in a change of substrate of 0.80 eV, against a bar of 0.40 and 1.71 for predicting no change", "least_change_taken_as_resolved": "0.8 eV"}}, "failed": {"a barrier's change between two metals on one substrate": "an error of 0.44 eV, against a bar of 0.40 and 0.38 for predicting no change", "work of separation": "an error in a change of 1.04 J/m², against a bar of 0.45 and 0.54 for predicting no change"}}, "known_limit": "Against measurements of liquid metals on crystals with a gap, this method's works of separation did worse than predicting no change. They are those of ideal, clean faces, and can be many times the measured ones, above all on diamond, SiC and nitrides. Our DFT code often warns that a k-mesh, which is shifted off Γ, lacks the crystal's symmetry. For 107 bulk crystals with that warning, the HSE06 gaps were within 0.1 eV of VASP's. Its effect on the slabs is untested.", "warnings": ["MoO₂ is taken to have no magnetic order, and so has no spin here, whether or not r²SCAN would give it a moment.", "Nothing tests how far the two crystals would react in time, or whether this interface could be grown. Other faces, endings or oxygen contents can give very different values."], "caution": "Some of these results are doubtful; see the notes after them.", "substrate": {"formula": "PbS", "space_group": "Fm-3m", "lattice_lengths_A": [5.944, 5.944, 5.944], "face": "(111)", "cells_in_the_ending": 2, "outer_planes_before_relaxing": "Pb, S₂ at 1.7 Å", "on_the_relaxed_bare_face": "each element's outermost atom lies at a depth of 0.0 Å for Pb and 1.3 Å for S", "hse06_gap_eV": 0.3, "r2scan_rvv10_gap_without_spin_orbit_coupling_eV": 0.59, "spin_orbit_coupling_included": true, "bare_ionisation_energy_eV": 4.01, "bare_electron_affinity_eV": 3.71}, "film": {"formula": "MoO2", "space_group": "P4_2/mnm", "lattice_lengths_A": [4.912, 4.912, 2.706], "face": "(100)", "cells_in_the_ending": 1, "outer_planes_before_relaxing": "O, Mo at 1.1 Å, O at 2.1 Å, O at 2.5 Å", "on_the_relaxed_bare_face": "each element's outermost atom lies at a depth of 0.0 Å for O and 1.3 Å for Mo", "note": "The lattice lengths are the unstrained crystal's, and the bare levels the strained film's.", "bare_work_function_eV": 5.84}, "fit": "7 cells of MoO₂(100) on 6 of PbS(111), with [012] along [1-21], in 91.8 Å² and 189 atoms; the film is strained by +1.7% and −3.0% in the plane and +1.1% along its normal", "values": {"electron_barrier_eV": 0.52, "hole_barrier_eV": -0.21, "work_of_separation_J_per_m2": 0.3, "shortest_distance_across_A": 2.71, "interface_dipole_eV": 1.62}, "standard_errors": {"electron_barrier_eV": 0.21, "hole_barrier_eV": 0.21, "interface_dipole_eV": 0.21}, "definitions": {"electron_barrier_eV": "The substrate's conduction edge less the Fermi level.", "hole_barrier_eV": "The Fermi level less the substrate's valence edge.", "work_of_separation_J_per_m2": "The energy to part the interface into two relaxed slabs, with the film still strained.", "shortest_distance_across_A": "The shortest distance between an atom of the substrate and one of the film.", "interface_dipole_eV": "How far joining raises the film's levels against the substrate's, from where a common vacuum level puts them.", "standard_errors": "Rough allowances for tied endings, a field in a slab, charge in r²SCAN's bands or a semimetal's gap on the k-mesh. They aren't statistical, and leave out the method's own error."}, "search": ["the learned potential PET-MAD, with D3's dispersion, relaxed 32 placings, and has a work of separation of 0.38 J/m² for this one", "PbS(111) is made neutral by a partly filled outer plane, and ends, before relaxing and in 2 cells of its face, in Pb, S₂ at 1.7 Å", "MoO₂ ends, before relaxing and in one cell of its face, in O, Mo at 1.1 Å, O at 2.1 Å, O at 2.5 Å"], "other_endings": [], "bonding": "shortest distance across 2.71 Å (O–Pb, the film's atom first); contacts within 1.17 times their covalent radii and 0.7 Å of both atoms' shortest: none", "structure": {"cell_A": [[0.0, 7.28, 0.0], [-12.61, 0.0, 0.0], [0.0, 0.0, 51.84]], "symbols": "Pb S S Pb Pb S S Pb Pb S S Pb Pb S S Pb Pb S S Pb Pb S S Pb Pb S S Pb Pb S S Pb Pb S S Pb Pb S S Pb Pb S S Pb Pb S S Pb Pb S S Pb Pb S S Pb Pb S S Pb Pb S S Pb Pb S S Pb Pb S S Pb Pb S S Pb Pb S S Pb Pb S S Pb O Mo O O Mo O O Mo O O Mo O O Mo O O Mo O O Mo O O Mo O O Mo O O Mo O O Mo O O Mo O O Mo O O Mo O O Mo O O Mo O O Mo O O Mo O O Mo O O Mo O O Mo O O Mo O O Mo O O Mo O O Mo O O Mo O O Mo O O Mo O O Mo O O Mo O O Mo O O Mo O O Mo O O Mo O O Mo O", "substrate_atoms": 84, "positions_from_the_learned_potential_A": [[-6.3, 6.24, 6.8], [-8.41, 5.03, 8.11], [-6.31, 1.09, 8.32], [-8.41, 0.05, 9.95], [-6.3, 3.64, 9.96], [-6.31, 5.99, 11.72], [-8.41, 2.51, 11.62], [-6.3, 1.21, 13.4], [-8.41, 4.85, 13.4], [-8.41, 0.0, 15.12], [-6.3, 3.64, 15.12], [-8.41, 2.43, 16.83], [-6.3, 6.07, 16.83], [-6.3, 1.21, 18.55], [-8.41, 4.85, 18.55], [-6.3, 3.64, 20.27], [-8.41, 0.0, 20.27], [-8.41, 2.43, 21.98], [-6.3, 6.07, 21.98], [-8.41, 4.85, 23.7], [-6.3, 1.21, 23.7], [-6.31, 3.7, 25.3], [-8.41, 7.23, 25.4], [-6.3, 6.14, 27.23], [-8.4, 2.4, 27.15], [-8.4, 4.69, 28.96], [-6.32, 1.32, 28.7], [-6.32, 3.52, 30.35], [-2.1, 6.24, 6.8], [-4.2, 5.03, 8.11], [-2.11, 1.09, 8.32], [-4.21, 0.05, 9.95], [-2.1, 3.64, 9.96], [-2.1, 5.99, 11.72], [-4.2, 2.51, 11.62], [-2.1, 1.21, 13.4], [-4.2, 4.85, 13.4], [-4.2, 0.0, 15.12], [-2.1, 3.64, 15.12], [-4.2, 2.43, 16.83], [-2.1, 6.07, 16.83], [-2.1, 1.21, 18.55], [-4.2, 4.85, 18.55], [-2.1, 3.64, 20.27], [-4.2, 0.0, 20.27], [-4.2, 2.43, 21.98], [-2.1, 6.07, 21.98], [-4.2, 4.85, 23.7], [-2.1, 1.21, 23.7], [-2.11, 3.68, 25.28], [-4.22, 7.2, 25.42], [-2.12, 6.1, 27.2], [-4.23, 2.4, 27.12], [-4.23, 4.73, 28.86], [-2.1, 1.27, 28.63], [-2.11, 3.45, 30.21], [-10.5, 6.24, 6.8], [-12.61, 5.03, 8.11], [-10.51, 1.09, 8.32], [-0.0, 0.05, 9.95], [-10.5, 3.64, 9.96], [-10.51, 5.99, 11.72], [-12.61, 2.51, 11.62], [-10.51, 1.21, 13.4], [-12.61, 4.85, 13.4], [0.0, 0.0, 15.12], [-10.51, 3.64, 15.12], [0.0, 2.43, 16.83], [-10.51, 6.07, 16.83], [-10.51, 1.21, 18.55], [-12.61, 4.85, 18.55], [-10.51, 3.64, 20.27], [0.0, 0.0, 20.27], [0.0, 2.43, 21.98], [-10.51, 6.07, 21.98], [0.0, 4.85, 23.7], [-10.51, 1.21, 23.7], [-10.51, 3.74, 25.32], [-12.59, 7.19, 25.42], [-10.53, 6.12, 27.19], [-12.6, 2.4, 27.1], [-12.6, 4.71, 28.82], [-10.52, 1.37, 28.72], [-10.53, 3.51, 30.31], [-8.56, 3.83, 45.04], [-7.48, 4.71, 43.74], [-11.1, 6.03, 42.9], [-8.45, 5.56, 42.41], [-10.16, 5.22, 41.29], [-10.08, 6.97, 40.31], [-9.17, 4.36, 39.9], [-7.47, 4.71, 38.84], [-11.17, 6.07, 37.81], [-8.5, 5.59, 37.3], [-10.28, 5.15, 36.4], [-10.04, 6.96, 35.34], [-9.31, 4.45, 34.72], [-7.47, 4.61, 34.01], [-11.67, 6.55, 32.71], [-6.76, 5.91, 45.04], [-5.68, 6.79, 43.74], [-9.3, 0.83, 42.9], [-6.65, 0.36, 42.41], [-8.36, 0.02, 41.29], [-8.28, 1.77, 40.31], [-7.37, 6.44, 39.9], [-5.67, 6.79, 38.84], [-9.35, 0.89, 37.81], [-6.62, 0.33, 37.4], [-8.29, 0.12, 36.38], [-8.34, 1.81, 35.27], [-7.4, 6.48, 34.74], [-5.61, 6.84, 33.89], [-10.03, 1.46, 32.58], [-10.36, 1.75, 45.04], [-9.28, 2.63, 43.74], [-0.29, 3.95, 42.9], [-10.26, 3.48, 42.41], [-11.96, 3.14, 41.29], [-11.88, 4.89, 40.31], [-10.98, 2.28, 39.9], [-9.27, 2.63, 38.84], [-0.34, 4.01, 37.82], [-10.22, 3.45, 37.39], [-11.91, 3.25, 36.41], [-11.95, 4.92, 35.27], [-11.08, 2.38, 34.74], [-9.29, 2.63, 33.91], [-1.01, 4.53, 32.52], [-1.36, 4.87, 45.04], [-0.27, 5.75, 43.74], [-3.89, 7.07, 42.9], [-1.25, 6.6, 42.41], [-2.96, 6.26, 41.29], [-2.88, 0.73, 40.31], [-1.97, 5.4, 39.9], [-0.26, 5.75, 38.84], [-3.96, 7.14, 37.83], [-1.24, 6.58, 37.38], [-3.0, 6.29, 36.4], [-2.92, 0.72, 35.24], [-2.09, 5.48, 34.76], [-0.31, 5.69, 33.91], [-4.69, 0.49, 32.49], [-12.16, 6.95, 45.04], [-11.08, 0.55, 43.74], [-2.09, 1.87, 42.9], [-12.06, 1.4, 42.41], [-1.16, 1.06, 41.29], [-1.08, 2.81, 40.31], [-0.17, 0.2, 39.9], [-11.07, 0.55, 38.84], [-2.17, 1.91, 37.78], [-12.1, 1.43, 37.32], [-1.24, 1.0, 36.38], [-1.03, 2.81, 35.33], [-0.21, 0.24, 34.77], [-10.99, 0.54, 34.0], [-2.7, 2.43, 32.71], [-3.16, 2.79, 45.04], [-2.07, 3.67, 43.74], [-5.69, 4.99, 42.9], [-3.05, 4.52, 42.41], [-4.76, 4.18, 41.29], [-4.68, 5.93, 40.31], [-3.77, 3.32, 39.9], [-2.07, 3.67, 38.84], [-5.76, 5.05, 37.79], [-3.03, 4.52, 37.39], [-4.7, 4.28, 36.39], [-4.68, 5.98, 35.25], [-3.79, 3.36, 34.81], [-1.97, 3.69, 34.0], [-6.27, 5.42, 32.72], [-4.96, 0.71, 45.04], [-3.88, 1.59, 43.74], [-7.5, 2.91, 42.9], [-4.85, 2.44, 42.41], [-6.56, 2.1, 41.29], [-6.48, 3.85, 40.31], [-5.57, 1.24, 39.9], [-3.87, 1.59, 38.84], [-7.57, 2.96, 37.83], [-4.89, 2.48, 37.31], [-6.67, 2.03, 36.41], [-6.47, 3.82, 35.34], [-5.71, 1.33, 34.78], [-3.95, 1.53, 33.94], [-8.17, 3.5, 32.56]], "relaxed_positions_A": [[-6.3, 6.24, 6.8], [-8.41, 5.03, 8.11], [-6.31, 1.09, 8.32], [-8.41, 0.05, 9.95], [-6.3, 3.64, 9.96], [-6.31, 5.99, 11.72], [-8.41, 2.51, 11.62], [-6.3, 1.21, 13.4], [-8.41, 4.85, 13.4], [-8.41, 0.0, 15.12], [-6.3, 3.64, 15.12], [-8.41, 2.43, 16.83], [-6.3, 6.07, 16.83], [-6.3, 1.21, 18.55], [-8.41, 4.85, 18.55], [-6.3, 3.64, 20.27], [-8.41, 0.0, 20.27], [-8.41, 2.43, 21.98], [-6.3, 6.07, 21.98], [-8.41, 4.85, 23.7], [-6.3, 1.21, 23.7], [-6.31, 3.69, 25.31], [-8.43, 7.26, 25.39], [-6.3, 6.12, 27.17], [-8.4, 2.38, 27.15], [-8.38, 4.69, 29.0], [-6.33, 1.28, 28.69], [-6.29, 3.51, 30.31], [-2.1, 6.24, 6.8], [-4.2, 5.03, 8.11], [-2.11, 1.09, 8.32], [-4.21, 0.05, 9.95], [-2.1, 3.64, 9.96], [-2.1, 5.99, 11.72], [-4.2, 2.51, 11.62], [-2.1, 1.21, 13.4], [-4.2, 4.85, 13.4], [-4.2, 0.0, 15.12], [-2.1, 3.64, 15.12], [-4.2, 2.43, 16.83], [-2.1, 6.07, 16.83], [-2.1, 1.21, 18.55], [-4.2, 4.85, 18.55], [-2.1, 3.64, 20.27], [-4.2, 0.0, 20.27], [-4.2, 2.43, 21.98], [-2.1, 6.07, 21.98], [-4.2, 4.85, 23.7], [-2.1, 1.21, 23.7], [-2.1, 3.69, 25.31], [-4.21, 7.21, 25.42], [-2.13, 6.13, 27.13], [-4.24, 2.39, 27.12], [-4.28, 4.79, 28.79], [-2.08, 1.29, 28.67], [-2.11, 3.56, 30.11], [-10.5, 6.24, 6.8], [-12.61, 5.03, 8.11], [-10.51, 1.09, 8.32], [-0.0, 0.05, 9.95], [-10.5, 3.64, 9.96], [-10.51, 5.99, 11.72], [-12.61, 2.51, 11.62], [-10.51, 1.21, 13.4], [-12.61, 4.85, 13.4], [0.0, 0.0, 15.12], [-10.51, 3.64, 15.12], [0.0, 2.43, 16.83], [-10.51, 6.07, 16.83], [-10.51, 1.21, 18.55], [-12.61, 4.85, 18.55], [-10.51, 3.64, 20.27], [0.0, 0.0, 20.27], [0.0, 2.43, 21.98], [-10.51, 6.07, 21.98], [0.0, 4.85, 23.7], [-10.51, 1.21, 23.7], [-10.5, 3.74, 25.34], [-12.58, 7.21, 25.43], [-10.52, 6.11, 27.13], [-12.59, 2.39, 27.11], [-12.53, 4.75, 28.8], [-10.52, 1.36, 28.72], [-10.53, 3.53, 30.28], [-8.56, 3.77, 44.82], [-7.48, 4.65, 43.51], [-11.1, 5.97, 42.68], [-8.45, 5.5, 42.18], [-10.16, 5.16, 41.06], [-10.08, 6.91, 40.08], [-9.17, 4.3, 39.68], [-7.47, 4.65, 38.62], [-11.16, 6.0, 37.59], [-8.48, 5.52, 37.05], [-10.29, 5.08, 36.15], [-10.1, 6.93, 35.15], [-9.39, 4.46, 34.39], [-7.49, 4.64, 33.82], [-11.69, 6.53, 32.45], [-6.76, 5.85, 44.82], [-5.68, 6.73, 43.51], [-9.29, 0.77, 42.68], [-6.65, 0.3, 42.18], [-8.36, -0.04, 41.06], [-8.28, 1.71, 40.08], [-7.37, 6.38, 39.68], [-5.67, 6.73, 38.62], [-9.33, 0.82, 37.6], [-6.6, 0.26, 37.15], [-8.29, 0.1, 36.15], [-8.41, 1.83, 35.11], [-7.52, 6.54, 34.43], [-5.68, 6.78, 33.7], [-9.96, 1.31, 32.43], [-10.36, 1.69, 44.82], [-9.28, 2.57, 43.51], [-0.29, 3.89, 42.68], [-10.25, 3.42, 42.18], [-11.96, 3.08, 41.06], [-11.88, 4.83, 40.08], [-10.97, 2.22, 39.68], [-9.27, 2.57, 38.62], [-0.32, 3.94, 37.61], [-10.2, 3.39, 37.15], [-11.9, 3.21, 36.16], [-12.02, 4.95, 35.11], [-11.16, 2.38, 34.43], [-9.33, 2.6, 33.71], [-0.88, 4.36, 32.45], [-1.35, 4.81, 44.82], [-0.27, 5.69, 43.51], [-3.89, 7.01, 42.68], [-1.25, 6.54, 42.18], [-2.96, 6.2, 41.06], [-2.88, 0.67, 40.08], [-1.97, 5.34, 39.68], [-0.26, 5.69, 38.62], [-3.94, 7.05, 37.6], [-1.24, 6.5, 37.13], [-3.0, 6.22, 36.14], [-2.99, 0.75, 35.08], [-2.16, 5.5, 34.39], [-0.3, 5.74, 33.72], [-4.58, 0.35, 32.38], [-12.16, 6.89, 44.82], [-11.08, 0.49, 43.51], [-2.09, 1.81, 42.68], [-12.06, 1.34, 42.18], [-1.15, 1.0, 41.06], [-1.07, 2.75, 40.08], [-0.17, 0.14, 39.68], [-11.07, 0.49, 38.62], [-2.15, 1.83, 37.58], [-12.08, 1.35, 37.08], [-1.25, 0.93, 36.16], [-1.11, 2.78, 35.18], [-0.34, 0.31, 34.43], [-11.08, 0.49, 33.8], [-2.66, 2.37, 32.48], [-3.16, 2.73, 44.82], [-2.07, 3.61, 43.51], [-5.69, 4.93, 42.68], [-3.05, 4.46, 42.18], [-4.76, 4.12, 41.06], [-4.68, 5.87, 40.08], [-3.77, 3.26, 39.68], [-2.06, 3.61, 38.62], [-5.74, 4.98, 37.58], [-3.02, 4.45, 37.14], [-4.71, 4.23, 36.15], [-4.77, 5.98, 35.08], [-3.91, 3.43, 34.45], [-2.03, 3.62, 33.83], [-6.28, 5.37, 32.49], [-4.96, 0.65, 44.82], [-3.87, 1.53, 43.51], [-7.49, 2.85, 42.68], [-4.85, 2.38, 42.18], [-6.56, 2.04, 41.06], [-6.48, 3.79, 40.08], [-5.57, 1.18, 39.68], [-3.87, 1.53, 38.62], [-7.55, 2.88, 37.61], [-4.87, 2.4, 37.07], [-6.68, 1.97, 36.16], [-6.51, 3.83, 35.14], [-5.78, 1.34, 34.43], [-3.94, 1.56, 33.74], [-8.09, 3.41, 32.43]], "largest_force_eV_per_A": 0.066}, "notes_on_the_results": {"warnings": ["PbS's bare levels, and so the dipole, are those of its partly filled plane, and may be far from a real surface's. So may the line-up, where the crystals hardly bond.", "Spin–orbit coupling may close or invert PbS's gap, so its edges may be out by a few tenths of an eV.", "The Fermi level has reached r²SCAN's own valence band, whose carriers hold it back, so the barriers are less sure. The edges are read just behind the relaxed atoms.", "A negative barrier's size isn't reliable, since the edges were corrected after the charge had settled, and the k-mesh misses the band's extremum. It means that there is little or no barrier, and that the other is about the gap.", "The comparison with measurements had no search of the whole zone, and took every spin–orbit shift from r²SCAN, so it doesn't test how the edges of PbS are found here."]}, "run_times": ["structure search with the learned potential PET-MAD and D3 (189 atoms): 335 s on 16 vCPUs (Intel Xeon).", "r²SCAN+rVV10 potentials and edges of a bulk crystal in our DFT code (2 atoms): 5 s on 16 vCPUs (AMD EPYC).", "HSE06 band edges of a bulk crystal in our DFT code (2 atoms): 8 s on 16 vCPUs (AMD EPYC).", "r²SCAN+rVV10 relaxation of a slab in our DFT code, 4 runs (84 to 189 atoms): 70 to 1,412 s each on 16 vCPUs (AMD EPYC).", "r²SCAN+rVV10 single point of a slab in our DFT code (189 atoms): 554 s on 60 vCPUs (Intel Xeon).", "r²SCAN+rVV10 single point of a slab in our DFT code, 2 runs (84 to 105 atoms): 166 to 193 s each on 16 vCPUs (AMD EPYC, Intel Xeon).", "HSE06 band edges of PbS, at listed points and over the zone, in our DFT code (2 atoms): 9 s on 16 vCPUs (AMD EPYC).", "HSE06 band edges of PbS over the zone, without and with spin–orbit coupling, each started from r²SCAN, in our DFT code (2 atoms): 54 s on 16 vCPUs (Intel Xeon)."]}